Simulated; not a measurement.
{"property": "cleavage with guests", "host": "Cu", "host_structure": "fcc", "plane": "(1 1 1)", "guest": "Ru on Cu sites", "coverage": "2.01 per nm², which is 1 in 9 of the plane's own cells", "series": ["The cleavage of fcc Cu on (1 1 1), with guests on Cu sites, 1 in 9 cells", "The cleavage of fcc Cu on (1 1 1), with Ru on Cu sites"], "definition": "The guests lie in an ordered sheet at the cut. The work of separation is the energy to part the crystal at a cut, per unit area, and so is the sum of the two new faces' energies. The rigid one moves the two sides apart with no atom relaxed, and the traction is its slope with the opening. The relaxed work's change for each guest is the guest's energy on the new face less that in the crystal, which is the segregation energy in Rice and Wang's theory of embrittlement. A negative one weakens the crystal. The number of guests is fixed, as in a fast fracture, and every cell is neutral. The relaxed work takes them from their lowest form in the crystal to their lowest on a face, and the rigid one parts the crystal as it has relaxed around them. The rigid values are those of one cut. The cut one layer further along, or one that leaves the guests on the other half, can be weaker. Other defects of the same atoms in the crystal, such as an interstitial guest beside a vacancy, weren't searched, and may be lower. The z axis is the plane's normal, so a slab's upper face is (1 1 1).", "method": "r²SCAN in VASP 6.6.1 (a patched build), on 63 sites that are 14.4 Å thick, in a cell of 7.58 × 7.58 Å at 60°, with about 12.5 Å of vacuum once they're apart. The learned potential PET-MAD ranked the plane's cuts, of which r²SCAN's lowest was taken, and searched the clean faces for a reconstruction in this cell. It then relaxed the guest from the faces' outermost Cu sites, and from each sort of Cu site in the crystal, in 22 relaxations. r²SCAN relaxed the lowest forms, and every value and structure here is DFT's. In the crystal the plane's lattice and the cell's lean were held, and its height relaxed on the coarser mesh, so the traction at no opening isn't quite zero. Moments were tried with the guest in the crystal and on a face. Proposed forms in which a layer peels off, or a whole dense plane of a clean face slides onto other sites, were left out, since in a metastable crystal they begin another phase. The slab's middle, with 9 of its atoms, was held as in the crystal. The rest was relaxed on 16 k-points, and the energy is on 48 k-points, with Methfessel–Paxton smearing of 0.3 eV and, where its faces differ, a dipole correction. A relaxation had that only if the slab has a gap and its two vacuum levels differ by over 1 eV. The closed cell has the same points in the plane, and its cut was opened by lengthening its third vector, with fewer points along that as it opens, which can move the curve's tail by up to 3% of the work. All values are from plane waves to 600 eV and the PAW datasets Cu_GW and Ru_sv_GW. Stresses were corrected for the basis's Pulay stress. The clean cells were run without spin. PBEsol, RPBE and r²SCAN+rVV10 repeated the key energies, and the traction at r²SCAN's peak, as single points on its structures, strained to their own lattices, but for r²SCAN+rVV10, which is on r²SCAN's. The other functionals had the starting moments of r²SCAN's magnetic states, and tried no others. Bader's charges are from critic2. Neighbours are listed out to 3.08 Å, or to 1.22 times the nearest one's distance if that is more, and gaps are those on the k-mesh. There is no spin–orbit coupling, zero-point motion or temperature.", "known_errors": "On the cases calculated so far, the main method missed its check against published measurements, most of them taken from abstracts or at second hand: against solutes' measured enthalpies of segregation to elements' surfaces, the sign was right in 63 of 69. The size was off by 85% (0.33 eV) at the median of 30, and typically 1.7 times the measured one, and the order was right in 87% of the pairs whose measurements differ by over 30%. In a few tests, a finer k-mesh, a thicker slab or single points in a second code, our DFT code, moved a guest's change in the relaxed work by about 0.01 eV, or under 1% of its cell's work. A harder search of 9 random cases moved none by over 0.01 eV. Those forms are included, but a face, or a guest on a site, may have a lower one too. The changes in the rigid work and the traction depend far more on the guest's form, and on how it lies to the cut: with N in AlN, two equally low forms give the first as 0.0 and −1.0 eV. ", "doubts": ["Some of these results are doubtful; see the notes after them."], "change_in_the_relaxed_work_eV_per_guest": {"r2SCAN": 0.29, "PBEsol": 0.34, "RPBE": 0.36, "r2SCAN+rVV10": 0.33}, "agreement_on_that_change": "The methods agree on the sign. They span 0.07 eV, or 21% of their mean size.", "change_in_the_relaxed_work_percent": {"r2SCAN": 2.9, "PBEsol": 3.3, "RPBE": 5.0, "r2SCAN+rVV10": 2.8}, "change_in_the_rigid_work_eV_per_guest": {"r2SCAN": 0.29, "PBEsol": 0.34, "RPBE": 0.37, "r2SCAN+rVV10": 0.32}, "change_in_the_peak_traction_percent": {"r2SCAN": 5.5, "PBEsol": 5.2, "RPBE": 7.0, "r2SCAN+rVV10": 5.2}, "agreement_on_the_traction's_change": "The methods agree on the sign. They span 1.8 percentage points, or 31% of their mean size.", "relaxed_work_of_separation_J_per_m2": {"with_guests": {"r2SCAN": 3.24, "PBEsol": 3.4, "RPBE": 2.34, "r2SCAN+rVV10": 3.83}, "clean": {"r2SCAN": 3.14, "PBEsol": 3.29, "RPBE": 2.23, "r2SCAN+rVV10": 3.73}}, "peak_traction_GPa": {"with_guests": {"r2SCAN": 23.4, "PBEsol": 25.0, "RPBE": 18.6, "r2SCAN+rVV10": 25.3}, "clean": {"r2SCAN": 22.2, "PBEsol": 23.7, "RPBE": 17.3, "r2SCAN+rVV10": 24.0}}, "cut": {"bonds_broken_in_the_cell": "27 Cu–Cu of 2.53 Å", "outermost_atoms": "9 Cu on both faces", "gap_between_its_atomic_planes_ang": 2.06}, "perfect_crystal_r2SCAN": {"space_group": "Fm-3m (225)", "conventional_cell_to_which_the_indices_refer": {"a_ang": 3.573}, "atoms": [{"element": "Cu", "neighbours_ang": "12 Cu at 2.527", "bader_charge_e": 0.0}]}, "guest_in_the_crystal_r2SCAN": {"distance_from_the_cut's_middle_ang": 1.04, "neighbours_ang": "8 Cu at 2.549, 4 Cu at 2.557", "bader_charge_e": -0.26, "expansion_along_the_normal_ang": 0.01, "starts_on_the_coarser_mesh": [{"start": "one of the search's", "ended": "as the one given"}], "structure": {"cell_ang": [[7.58, 0.0, 0.0], [3.79, 6.565, 0.0], [-1.263, 0.729, 14.455]], "atoms_ang": ["Cu 1.263 0.730 1.039", "Cu 2.525 1.455 3.107", "Cu 3.789 2.187 5.162", "Cu 5.053 2.918 7.215", "Cu 6.315 3.644 9.283", "Cu 7.571 4.370 11.330", "Cu 2.526 2.906 1.060", "Cu 3.791 3.647 3.109", "Cu 5.054 4.378 5.162", "Cu 6.316 5.104 7.228", "Cu 7.579 5.836 9.281", "Cu 8.845 6.576 11.330", "Cu 10.117 7.311 13.422", "Cu 3.799 5.112 1.060", "Cu 5.056 5.839 3.107", "Cu 6.317 6.564 5.174", "Cu 7.581 7.295 7.228", "Cu 8.845 8.027 9.283", "Cu 10.108 8.752 11.351", "Cu 11.360 9.465 13.422", "Cu 3.790 0.729 1.041", "Cu 5.052 1.460 3.099", "Cu 6.318 2.188 5.163", "Cu 7.581 2.917 7.226", "Cu 8.846 3.645 9.281", "Cu 10.118 4.370 11.335", "Cu 11.391 5.107 13.423", "Cu 5.053 2.918 1.033", "Cu 6.315 3.647 3.099", "Cu 7.578 4.376 5.163", "Cu 8.843 5.106 7.221", "Cu 10.110 5.834 9.281", "Cu 11.372 6.564 11.354", "Cu 12.634 7.294 13.425", "Cu 6.317 5.106 1.041", "Cu 7.576 5.837 3.108", "Cu 8.843 6.567 5.163", "Cu 10.108 7.294 7.226", "Cu 11.371 8.023 9.290", "Cu 12.635 8.751 11.354", "Cu 13.906 9.464 13.423", "Cu 6.316 0.731 1.036", "Cu 7.580 1.459 3.099", "Cu 8.842 2.188 5.163", "Cu 10.108 2.915 7.227", "Cu 11.374 3.645 9.282", "Cu 12.634 4.376 11.348", "Cu 13.877 5.105 13.421", "Cu 7.578 2.918 1.036", "Cu 8.841 3.648 3.109", "Cu 10.107 4.376 5.168", "Cu 11.373 5.106 7.227", "Cu 12.635 5.835 9.291", "Cu 13.897 6.564 11.357", "Cu 15.151 7.312 13.421", "Cu 8.832 5.112 1.055", "Cu 10.105 5.837 3.109", "Cu 11.370 6.566 5.163", "Cu 12.633 7.295 7.227", "Cu 13.898 8.022 9.291", "Cu 15.161 8.753 11.348", "Cu 16.424 9.482 13.419", "Ru 8.844 5.106 13.422"]}}, "guest_on_a_face_r2SCAN": {"face": "upper", "height_over_the_host's_outermost_atom_ang": 0.0, "neighbours_ang": "9 Cu at 2.541", "bader_charge_e": -0.23, "moment_muB": 0.66, "work_function_eV": {"upper_face": 4.91, "lower_face": 4.86}, "moment_muB_per_cell": 0.74, "starts_on_the_coarser_mesh": [{"start": "one of the search's", "energy_eV": 0.02, "face": "upper", "height_over_the_host's_outermost_atom_ang": -0.01, "neighbours_ang": "9 Cu at 2.537"}, {"start": "a trial of moments", "ended": "as the one given"}], "structure": {"cell_ang": [[7.58, 0.0, 0.0], [3.79, 6.565, 0.0], [0.0, 0.0, 24.9]], "atoms_ang": ["Cu 1.264 0.729 6.286", "Cu 2.527 1.458 8.334", "Cu 3.790 2.188 10.384", "Cu 5.054 2.917 12.439", "Cu 6.316 3.646 14.498", "Cu 7.578 4.374 16.540", "Cu 2.528 2.916 6.289", "Cu 3.791 3.647 8.334", "Cu 5.054 4.376 10.384", "Cu 6.317 5.105 12.439", "Cu 7.578 5.837 14.490", "Cu 8.844 6.568 16.540", "Cu 10.112 7.308 18.616", "Cu 3.792 5.105 6.289", "Cu 5.054 5.835 8.334", "Cu 6.318 6.564 10.383", "Cu 7.581 7.294 12.439", "Cu 8.844 8.025 14.498", "Cu 10.108 8.752 16.556", "Cu 11.361 9.470 18.616", "Cu 3.790 0.730 6.289", "Cu 5.054 1.458 8.334", "Cu 6.318 2.188 10.384", "Cu 7.581 2.917 12.439", "Cu 8.844 3.643 14.490", "Cu 10.111 4.374 16.540", "Cu 11.386 5.102 18.616", "Cu 5.054 2.917 6.287", "Cu 6.318 3.647 8.334", "Cu 7.580 4.376 10.383", "Cu 8.844 5.105 12.439", "Cu 10.111 5.837 14.490", "Cu 11.372 6.565 16.562", "Cu 12.634 7.294 18.605", "Cu 6.316 5.105 6.289", "Cu 7.581 5.835 8.332", "Cu 8.844 6.565 10.383", "Cu 10.108 7.294 12.439", "Cu 11.371 8.023 14.503", "Cu 12.634 8.751 16.562", "Cu 13.908 9.470 18.616", "Cu 6.318 0.730 6.289", "Cu 7.581 1.458 8.334", "Cu 8.844 2.188 10.383", "Cu 10.108 2.917 12.439", "Cu 11.372 3.646 14.498", "Cu 12.634 4.377 16.556", "Cu 13.882 5.102 18.616", "Cu 7.580 2.916 6.289", "Cu 8.844 3.646 8.332", "Cu 10.108 4.376 10.383", "Cu 11.371 5.105 12.439", "Cu 12.634 5.835 14.503", "Cu 13.897 6.565 16.562", "Cu 15.156 7.308 18.616", "Cu 8.844 5.105 6.288", "Cu 10.108 5.835 8.332", "Cu 11.370 6.564 10.383", "Cu 12.634 7.294 12.439", "Cu 13.897 8.023 14.503", "Cu 15.160 8.752 16.556", "Cu 16.424 9.482 18.605", "Ru 8.844 5.105 18.616"]}}, "clean_slab_r2SCAN": {"work_function_eV": 4.85, "largest_move_from_the_crystal's_sites_ang": 0.03}, "rigid_opening_with_guests_r2SCAN": {"columns": ["opening_ang", "energy_J_per_m2", "traction_GPa"], "rows": ["0 | 0.0 | 0.09", "0.25 | 0.293 | 19.7", "0.45 | 0.735 | 23.4", "0.65 | 1.196 | 22.3", "0.9 | 1.705 | 18.3", "1.4 | 2.421 | 10.7", "2.2 | 2.966 | 3.99", "apart | 3.243 | –"]}, "rigid_opening_clean_r2SCAN": {"columns": ["opening_ang", "energy_J_per_m2", "traction_GPa"], "rows": ["0 | 0.0 | -0.07", "0.25 | 0.28 | 18.7", "0.45 | 0.7 | 22.2", "0.65 | 1.139 | 21.2", "0.9 | 1.626 | 17.6", "1.4 | 2.322 | 10.6", "2.2 | 2.87 | 4.23", "apart | 3.15 | –"]}, "notes_on_the_results": {"doubts": ["From either of two starts, a single point for PBEsol's value kept under half the moments of the state that it repeats, so it may be another magnetic state's.", "From either of two starts, a single point for RPBE's value kept under half the moments of the state that it repeats, so it may be another magnetic state's."]}, "run_times": ["r²SCAN relaxation of the crystal, in VASP (1 atoms): 227 s on 16 vCPUs (AMD EPYC).", "a search of cuts and their faces on the learned potential PET-MAD (7 atoms): 66 s on 16 vCPUs (Intel Xeon).", "r²SCAN relaxation of a slab, in VASP (7 atoms): 104 s on 16 vCPUs (AMD EPYC).", "r²SCAN relaxation of a slab, from a shake, in VASP (7 atoms): 236 s on 16 vCPUs (AMD EPYC).", "a search of faces in a wider cell on the learned potential PET-MAD (63 atoms): 386 s on 16 vCPUs (AMD EPYC).", "r²SCAN relaxation of a slab, in VASP, 3 runs (63 atoms): 835 to 4,585 s each on 32 vCPUs (AMD EPYC, Intel Xeon).", "r²SCAN relaxation of a slab, from a shake, in VASP (63 atoms): 4,725 s on 32 vCPUs (AMD EPYC).", "a search of a guest's sites on the learned potential PET-MAD (63 atoms): 189 s on 16 vCPUs (AMD EPYC).", "r²SCAN single point of the closed cell, in VASP, 3 runs (63 atoms): 1,991 to 9,877 s each on 32 vCPUs (AMD EPYC, Intel Xeon).", "r²SCAN single point of a slab, in VASP, 5 runs (63 atoms): 1,673 to 12,352 s each on 32 vCPUs (AMD EPYC, Intel Xeon).", "r²SCAN single point of a partly opened cut, in VASP, 12 runs (63 atoms): 2,829 to 4,388 s each on 32 vCPUs (AMD EPYC, Intel Xeon).", "PBEsol relaxation of the crystal, in VASP (1 atoms): 38 s on 16 vCPUs (AMD EPYC).", "PBEsol single point of the closed cell, in VASP, 2 runs (63 atoms): 3,018 to 4,105 s each on 32 vCPUs (AMD EPYC).", "PBEsol single point of a slab, in VASP, 5 runs (63 atoms): 1,354 to 6,596 s each on 32 vCPUs (AMD EPYC).", "PBEsol single point of a partly opened cut, in VASP, 2 runs (63 atoms): 3,746 to 3,822 s each on 32 vCPUs (AMD EPYC).", "RPBE relaxation of the crystal, in VASP (1 atoms): 43 s on 16 vCPUs (AMD EPYC).", "RPBE single point of the closed cell, in VASP, 2 runs (63 atoms): 4,303 to 4,671 s each on 32 vCPUs (AMD EPYC).", "RPBE single point of a slab, in VASP, 5 runs (63 atoms): 1,320 to 6,586 s each on 32 vCPUs (AMD EPYC, Intel Xeon).", "RPBE single point of a partly opened cut, in VASP, 2 runs (63 atoms): 2,846 to 3,234 s each on 32 vCPUs (AMD EPYC, Intel Xeon).", "r²SCAN+rVV10 single point of the closed cell, in VASP, 2 runs (63 atoms): 3,254 to 5,054 s each on 32 vCPUs (AMD EPYC).", "r²SCAN+rVV10 single point of a slab, in VASP, 5 runs (63 atoms): 1,326 to 7,530 s each on 32 vCPUs (AMD EPYC, Intel Xeon).", "r²SCAN+rVV10 single point of a partly opened cut, in VASP, 2 runs (63 atoms): 4,281 to 5,230 s each on 32 vCPUs (AMD EPYC).", "r²SCAN relaxation of the crystal with its guest, in VASP (63 atoms): 3,260 s on 32 vCPUs (AMD EPYC).", "r²SCAN trial of moments, in VASP (63 atoms): 4,184 s on 32 vCPUs (AMD EPYC)."]}